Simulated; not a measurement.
{"material": "I4/mcm W₅Si₃(100) on Pcca BiGaO₃(100)", "family": "metals on semiconductors and insulators", "design": {"substrate": "BiGaO3", "film": "W5Si3", "fit": 1}, "method": "One abrupt interface between two stoichiometric slabs in vacuum, at 0 K, with the film strained to the substrate. Indices are on the axes of each space group's standard setting. Each crystal was relaxed beforehand in r²SCAN+rVV10 in VASP. The learned potential PET-MAD ranked its faces and endings, and with D3 chose the arrangement, and but for magnetic metals and some other magnets set the film's thinning and inner displacements and each slab's far face, which DFT holds as they are. r²SCAN+rVV10 in our DFT code (PAW, 480 eV, dipole correction) relaxed up to 6 Å on each side of the interface, and the same atoms of each slab alone, for up to three pairs of endings. The values are those of the pair with the highest work of separation less the cost of its two cuts, which is the potential's less what the bare slabs gain in DFT. Band edges are those of the unstrained bulk crystals in HSE06, plus any spin–orbit shift from r²SCAN in VASP, lined up by the atoms' potentials in each slab's middle, and followed to the interface along any field there.", "check_against_measurements": {"summary": "The barriers were compared with published measurements on 249 pairs, whatever face was measured and with a pair's two barriers related by its measured gap, and were 0.45 eV off for electrons and 0.53 for holes (root mean square), with the largest misses on wide gaps. Their differences between two substrates under one metal beat predicting none, though for electrons only narrowly without the gaps of over 5 eV, but those between two metals on one substrate didn't: they were 0.44 eV off against 0.38, though 70% of those measured at 0.2 eV or more had the right sign. The works were compared with those of 62 pairs, mostly from liquid drops on ceramics or glass and then raised by 28% (the median by which the solid metals' calculated surface energies exceed their liquids' measured surface tensions), and were 0.76 J/m² too high on average, most of all on nitrides, SiC and diamond, and their differences were worse than predicting none (1.04 against 0.54 J/m²). The dipole is unchecked. Where two metals' barriers were calculated to differ by 0.65 eV or more, the measured difference was typically a third of that, so a ranking of metals is the calculation's, and may not hold in real contacts. The 25 electron barriers that were calculated at 0.6 eV or less, with 1.5 eV or more for holes, were 0.5 eV too low on average. About a fifth of the library was added after this comparison: most of its magnets, ordered alloys and semimetals, every crystal of over 24 atoms, and those with Pr, Nd or a noble gas. Eleven electron barriers with those metals, seven of them Cr's, were then 0.77 eV off, or 0.43 without Cr on BN, which was 2.2 eV too low. Three more were stopped unfinished.", "properties": {"electron barrier": {"bar": "missed, with an error in a change of substrate of 0.63 eV, against a bar of 0.40 and 1.31 for predicting no change", "least_change_taken_as_resolved": "0.65 eV"}, "hole barrier": {"bar": "missed, with an error in a change of substrate of 0.80 eV, against a bar of 0.40 and 1.71 for predicting no change", "least_change_taken_as_resolved": "0.8 eV"}}, "failed": {"a barrier's change between two metals on one substrate": "an error of 0.44 eV, against a bar of 0.40 and 0.38 for predicting no change", "work of separation": "an error in a change of 1.04 J/m², against a bar of 0.45 and 0.54 for predicting no change"}}, "known_limit": "Against measurements of liquid metals on crystals with a gap, this method's works of separation did worse than predicting no change. They are those of ideal, clean faces, and can be many times the measured ones, above all on diamond, SiC and nitrides.", "warnings": ["Nothing tests how far the two crystals would react in time, or whether this interface could be grown. Other faces, endings or oxygen contents can give very different values."], "caution": "Some of these results are doubtful; see the notes after them.", "substrate": {"formula": "BiGaO3", "space_group": "Pcca", "lattice_lengths_A": [5.413, 5.143, 9.878], "face": "(100)", "cells_in_the_ending": 1, "outer_planes_before_relaxing": "O, O₂ at 0.5 Å, Bi₂Ga₂ at 1.4 Å, O₂ at 2.2 Å (the cut goes through a plane of O₂, and leaves it partly filled, with O)", "on_the_relaxed_bare_face": "each element's outermost atom lies at a depth of 0.0 Å for Bi, 0.1 Å for O and 1.3 Å for Ga", "hse06_gap_eV": 2.94, "r2scan_rvv10_gap_without_spin_orbit_coupling_eV": 2.34, "spin_orbit_coupling_included": true, "bare_ionisation_energy_eV": 6.12, "bare_electron_affinity_eV": 3.18}, "film": {"formula": "W5Si3", "space_group": "I4/mcm", "lattice_lengths_A": [9.595, 9.595, 4.925], "face": "(100)", "cells_in_the_ending": 1, "outer_planes_before_relaxing": "W₂, Si₂ at 1.0 Å, W₂ at 1.9 Å, W₂Si₂ at 2.7 Å", "on_the_relaxed_bare_face": "each element's outermost atom lies at a depth of 0.0 Å for W and 0.4 Å for Si", "note": "The lattice lengths are the unstrained crystal's, and the bare levels the strained film's.", "bare_work_function_eV": 4.27}, "fit": "1 cell of W₅Si₃(100) on 1 of BiGaO₃(100), with [001] along [010], in 50.8 Å² and 118 atoms; the film is strained by +4.4% and +2.9% in the plane and −2.2% along its normal", "values": {"electron_barrier_eV": 0.51, "hole_barrier_eV": 2.44, "work_of_separation_J_per_m2": 1.9, "shortest_distance_across_A": 1.85, "interface_dipole_eV": 0.58}, "standard_errors": {}, "definitions": {"electron_barrier_eV": "The substrate's conduction edge less the Fermi level.", "hole_barrier_eV": "The Fermi level less the substrate's valence edge.", "work_of_separation_J_per_m2": "The energy to part the interface into two relaxed slabs, with the film still strained.", "shortest_distance_across_A": "The shortest distance between an atom of the substrate and one of the film.", "interface_dipole_eV": "How far joining raises the film's levels against the substrate's, from where a common vacuum level puts them."}, "search": ["the learned potential PET-MAD, with D3's dispersion, relaxed 32 placings, and has a work of separation of 1.88 J/m² for this one", "BiGaO₃ ends, before relaxing and in one cell of its face, in O, O₂ at 0.5 Å, Bi₂Ga₂ at 1.4 Å, O₂ at 2.2 Å (the cut goes through a plane of O₂, and leaves it partly filled, with O)", "W₅Si₃ ends, before relaxing and in one cell of its face, in W₂, Si₂ at 1.0 Å, W₂ at 1.9 Å, W₂Si₂ at 2.7 Å"], "other_endings": [], "bonding": "shortest distance across 1.85 Å (W–O, the film's atom first); contacts within 1.17 times their covalent radii and 0.7 Å of both atoms' shortest: W–O 3.9 per nm² at 1.85–1.90 Å, Si–Bi 2.0 per nm² at 2.91 Å, W–Bi 2.0 per nm² at 2.94 Å", "structure": {"cell_A": [[5.143, 0.0, 0.0], [0.0, 9.878, 0.0], [0.0, 0.0, 48.0]], "symbols": "O O O Bi Bi Ga Ga O O O O O O Bi Bi Ga Ga O O O O O O Bi Bi Ga Ga O O O O O O Bi Bi Ga Ga O O O O O O Bi Bi Ga Ga O O O O O O Bi Bi Ga Ga O O O O O O Bi Bi Ga Ga O O O W W Si Si W W W W Si Si W W Si Si W W W W Si Si W W W W Si Si W W Si Si W W W W Si Si W W W W Si Si W W Si Si W W", "substrate_atoms": 70, "positions_from_the_learned_potential_A": [[3.12, 6.97, 7.1], [1.65, 9.65, 7.12], [3.68, 4.16, 6.99], [0.26, 1.04, 7.88], [4.79, 5.83, 7.45], [2.75, 3.91, 8.52], [2.67, 8.46, 8.02], [4.21, 9.35, 8.63], [0.97, 4.08, 8.7], [3.4, 2.42, 9.39], [1.95, 7.8, 9.62], [1.08, 0.72, 9.87], [3.69, 5.31, 9.6], [0.04, 8.76, 10.61], [0.04, 3.75, 10.67], [2.57, 6.41, 10.68], [2.6, 1.41, 10.71], [3.91, 0.48, 11.56], [1.08, 5.54, 11.36], [1.84, 2.52, 12.01], [3.32, 7.3, 12.13], [1.19, 9.37, 12.53], [3.96, 4.44, 12.53], [0.0, 1.13, 13.37], [0.0, 6.06, 13.37], [2.57, 3.55, 13.37], [2.57, 8.49, 13.37], [3.96, 9.37, 14.21], [1.19, 4.44, 14.21], [3.29, 2.47, 14.72], [1.85, 7.41, 14.72], [1.19, 0.5, 15.24], [3.96, 5.44, 15.24], [0.0, 8.75, 16.08], [0.0, 3.81, 16.08], [2.57, 6.33, 16.08], [2.57, 1.39, 16.08], [3.96, 0.5, 16.92], [1.19, 5.44, 16.92], [1.85, 2.47, 17.43], [3.29, 7.41, 17.43], [1.19, 9.37, 17.94], [3.96, 4.44, 17.94], [0.0, 1.13, 18.78], [0.0, 6.06, 18.78], [2.57, 3.55, 18.78], [2.57, 8.49, 18.78], [3.96, 9.37, 19.63], [1.19, 4.44, 19.63], [3.2, 2.54, 20.24], [1.83, 7.33, 20.09], [1.17, 0.47, 20.65], [4.12, 5.57, 20.84], [5.05, 8.76, 21.57], [5.14, 3.77, 21.44], [2.57, 6.34, 21.48], [2.46, 1.41, 21.53], [3.95, 0.67, 22.38], [1.61, 5.08, 22.45], [1.57, 2.32, 22.95], [3.14, 7.66, 22.65], [0.96, 9.5, 23.43], [4.13, 3.49, 23.44], [5.02, 1.39, 24.13], [0.2, 4.54, 26.3], [2.37, 3.89, 23.68], [2.32, 8.45, 24.05], [3.45, 9.49, 25.13], [2.0, 3.94, 25.44], [1.45, 7.26, 25.18], [1.13, 9.01, 41.01], [3.71, 7.73, 41.0], [3.72, 0.29, 40.41], [1.13, 6.57, 40.42], [3.71, 5.7, 39.38], [1.14, 1.16, 39.38], [2.43, 8.36, 38.7], [5.0, 8.37, 38.7], [2.42, 3.43, 39.0], [4.99, 3.43, 38.99], [3.71, 1.25, 38.09], [1.14, 5.62, 38.09], [3.71, 6.7, 37.13], [1.15, 0.16, 37.13], [3.71, 4.12, 36.72], [1.14, 2.74, 36.72], [1.14, 7.58, 36.16], [3.71, 9.16, 36.16], [1.14, 5.07, 35.64], [3.71, 1.79, 35.65], [1.14, 0.69, 34.76], [3.71, 6.17, 34.76], [5.0, 3.43, 34.07], [2.43, 3.43, 34.07], [5.0, 8.37, 34.07], [2.42, 8.37, 34.07], [1.14, 6.18, 33.39], [3.71, 0.69, 33.38], [1.12, 1.8, 32.48], [3.72, 5.06, 32.48], [1.15, 9.18, 32.0], [3.7, 7.57, 31.99], [3.68, 2.73, 31.43], [1.16, 4.13, 31.41], [3.67, 0.16, 31.02], [1.17, 6.69, 31.02], [3.69, 5.59, 30.04], [1.16, 1.25, 30.02], [2.41, 8.37, 29.49], [4.99, 8.36, 29.57], [2.45, 3.41, 29.11], [4.99, 3.4, 29.21], [3.73, 1.12, 28.75], [1.13, 5.69, 28.75], [3.73, 6.77, 27.83], [1.07, 0.16, 27.76], [1.04, 7.63, 26.95], [3.76, 9.11, 26.98]], "relaxed_positions_A": [[3.12, 6.97, 7.1], [1.65, 9.65, 7.12], [3.68, 4.16, 6.99], [0.26, 1.04, 7.88], [4.79, 5.83, 7.45], [2.75, 3.91, 8.52], [2.67, 8.46, 8.02], [4.21, 9.35, 8.63], [0.97, 4.08, 8.7], [3.4, 2.42, 9.39], [1.95, 7.8, 9.62], [1.08, 0.72, 9.87], [3.69, 5.31, 9.6], [0.04, 8.76, 10.61], [0.04, 3.75, 10.67], [2.57, 6.41, 10.68], [2.6, 1.41, 10.71], [3.91, 0.48, 11.56], [1.08, 5.54, 11.36], [1.84, 2.52, 12.01], [3.32, 7.3, 12.13], [1.19, 9.37, 12.53], [3.96, 4.44, 12.53], [0.0, 1.13, 13.37], [0.0, 6.06, 13.37], [2.57, 3.55, 13.37], [2.57, 8.49, 13.37], [3.96, 9.37, 14.21], [1.19, 4.44, 14.21], [3.29, 2.47, 14.72], [1.85, 7.41, 14.72], [1.19, 0.5, 15.24], [3.96, 5.44, 15.24], [0.0, 8.75, 16.08], [0.0, 3.81, 16.08], [2.57, 6.33, 16.08], [2.57, 1.39, 16.08], [3.96, 0.5, 16.92], [1.19, 5.44, 16.92], [1.85, 2.47, 17.43], [3.29, 7.41, 17.43], [1.19, 9.37, 17.94], [3.96, 4.44, 17.94], [0.0, 1.13, 18.78], [0.0, 6.06, 18.78], [2.57, 3.55, 18.78], [2.57, 8.49, 18.78], [3.96, 9.37, 19.63], [1.19, 4.44, 19.63], [3.24, 2.54, 20.2], [1.82, 7.31, 20.05], [1.22, 0.44, 20.58], [4.12, 5.61, 20.82], [5.09, 8.8, 21.59], [5.1, 3.81, 21.46], [2.56, 6.35, 21.45], [2.51, 1.38, 21.47], [4.0, 0.71, 22.34], [1.61, 5.12, 22.46], [1.57, 2.34, 22.79], [3.16, 7.7, 22.58], [1.08, 9.6, 23.38], [4.12, 3.59, 23.5], [5.13, 1.45, 24.14], [-0.02, 4.38, 26.42], [2.32, 3.87, 23.67], [2.39, 8.48, 24.01], [3.6, 9.44, 25.05], [1.55, 3.51, 25.26], [1.5, 7.26, 25.09], [1.26, 9.02, 40.95], [3.84, 7.74, 40.95], [3.85, 0.29, 40.36], [1.26, 6.58, 40.36], [3.84, 5.71, 39.32], [1.27, 1.16, 39.32], [2.56, 8.37, 38.65], [5.13, 8.37, 38.64], [2.55, 3.44, 38.94], [5.12, 3.44, 38.94], [3.84, 1.25, 38.03], [1.27, 5.63, 38.03], [3.84, 6.71, 37.07], [1.28, 0.16, 37.08], [3.84, 4.13, 36.66], [1.27, 2.74, 36.67], [1.27, 7.58, 36.1], [3.84, 9.16, 36.11], [1.27, 5.07, 35.59], [3.84, 1.79, 35.59], [1.28, 0.7, 34.71], [3.84, 6.18, 34.7], [5.13, 3.43, 34.02], [2.56, 3.44, 34.01], [5.13, 8.38, 34.02], [2.55, 8.37, 34.02], [1.27, 6.18, 33.33], [3.84, 0.69, 33.32], [1.27, 1.78, 32.43], [3.85, 5.08, 32.44], [1.27, 9.15, 31.92], [3.83, 7.59, 31.93], [3.85, 2.74, 31.41], [1.28, 4.11, 31.4], [3.92, 0.18, 30.94], [1.25, 6.69, 30.95], [3.82, 5.63, 29.98], [1.29, 1.25, 29.96], [2.53, 8.41, 29.45], [5.12, 8.35, 29.43], [2.57, 3.42, 29.14], [5.14, 3.41, 29.16], [3.86, 1.12, 28.69], [1.3, 5.71, 28.69], [3.74, 6.78, 27.74], [1.16, 0.13, 27.71], [1.26, 7.62, 26.89], [3.87, 9.09, 26.9]], "largest_force_eV_per_A": 0.044}, "notes_on_the_results": {"warnings": ["BiGaO₃'s bare levels, and so the dipole, are those of its partly filled plane, and may be far from a real surface's. So may the line-up, where the crystals hardly bond.", "The joined cell has rearranged, moving an atom of Bi in BiGaO₃ by 2.8 Å, and another search could end elsewhere.", "The crystals have begun to react or mix, and the values include that. These atoms have lost at least half of their shortest bonds to their own crystal, and are bonded to the other: 1 Bi of BiGaO₃ (from O to Si).", "Alone, the slab of BiGaO₃ has rearranged, moving an atom of Bi by 1.3 Å. Its bare levels are that slab's, and the work is measured against it."]}, "run_times": ["structure search with the learned potential PET-MAD and D3 (118 atoms): 357 s on 16 vCPUs (AMD EPYC).", "r²SCAN+rVV10 potentials and edges of a bulk crystal in our DFT code (20 atoms): 7 s on 16 vCPUs (AMD EPYC).", "HSE06 band edges of a bulk crystal in our DFT code (20 atoms): 26 s on 60 vCPUs (AMD EPYC).", "r²SCAN+rVV10 relaxation of a slab in our DFT code, 3 runs (48 to 118 atoms): 71 to 2,134 s each on 16 vCPUs (Intel Xeon).", "r²SCAN+rVV10 single point of a slab in our DFT code, 3 runs (48 to 118 atoms): 44 to 334 s each on 16 vCPUs (Intel Xeon)."]}